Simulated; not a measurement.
{"formula": "FrNa5P2", "space_group": "Immm", "property": "band gap", "method": {"name": "HSE06, without phonons or spin–orbit coupling, but for the values that name the coupling", "program": "dft", "known_error": "In our tests on 27 semiconductors to which it gave under 1 eV, HSE06 missed the measured gap by 0.2 eV on average."}, "notes": ["The change that spin–orbit coupling makes to the gap is from HSE06 made self-consistent with it.", "The remaining notes are on the crystal's structure and ground state.", "Nearly all the compounds of Fr from which the hull is built are copies of like elements' compounds, so a missing competing phase is likelier than usual."], "values": {"band_gap_eV": 0.5, "gap_type": "direct", "valence_top_at": "Γ", "conduction_bottom_at": "Γ", "least_direct_gap_eV": 0.5, "band_gap_with_spin_orbit_eV": 0.49, "least_direct_gap_with_spin_orbit_eV": 0.49}, "structure": {"cell": {"a": 4.918, "b": 8.589, "c": 11.739}, "sites": [["Fr", "2a", 0, 0, 0], ["Na", "2d", 0.5, 0, 0.5], ["Na", "8l", 0, 0.1774, 0.3024], ["P", "4j", 0.5, 0, 0.2666]], "relaxed_in": "r²SCAN+rVV10", "starting_structure": "a guess, made by putting other elements into another crystal's structure, with its cell estimated from like compounds, by learned potentials and a fit to DFT's volumes"}, "ground_state": {"method": "r²SCAN+rVV10", "program": "dft", "energy_above_hull_meV_per_atom": 30, "band_gap_eV": 0.27, "band_gap_with_spin_orbit_eV": 0.27, "magnetic_order": "none"}, "notes_on_the_results": {"notes": ["The coupling changes the ground state's gap by at most a third, and on average narrows its direct gaps by under a third of the least one, so the bands are taken not to be inverted by it."]}, "run_times": {"this_property": ["HSE06 single point with band energies, 5 runs (8 atoms): from 12 s (45 k-points, bands at 6 k-points) to 27 s (108 k-points, bands at 1 k-point) on 16 vCPUs, summing to 1.7 min.", "HSE06+SOC single point (8 atoms, 45 k-points): 4.0 min on 32 vCPUs (Intel Xeon).", "HSE06+SOC single point with band energies (8 atoms, 45 k-points, bands at 4 k-points): 9.8 min on 32 vCPUs (Intel Xeon).", "Together these used 7.8 vCPU-hours."]}}